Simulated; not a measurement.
{"series": "The 180° wall on (010), with the tetragonal pattern kept and the polar layers in register, moving so that each oxygen stays within its own tetrahedron of cations, in HfO₂, with a vacancy of O, with a charge of +2, at (0.25, 0.75, 0.25) of the non-polar parent's cell", "what_changes": "the biaxial strain", "about": "These values are gathered from the members' own records, and the series may have further members that aren't given here. A pair of members is compared in the methods that have both. The methods disagree on it if two put it in opposite orders, each by more than any stated margin, and it's otherwise too close to tell if one is within that margin. Signs are counted likewise. A percentage is null where the mean size is within the margin. Agreement between methods doesn't show that they're right.", "quantities": [{"quantity": "the defect's binding energy to the wall, in eV", "methods_and_checks": ["Plane-wave PAW DFT at 0 K in the DFT code. The structures are r²SCAN+rVV10's, and the other methods are single points on those, scaled to their own lattices. No measured binding energy was found. In cells of 1.5 to 2.25 times the area, those of 54 cases in wurtzites changed on average by 7% of their mean size (one more took another form), three in PbTiO₃ by 27% and nine in HfO₂ by 23%."], "members": [{"member": "−2%", "note": "By symmetry the defect's site is alike in both domains, so the 0.04 eV between them comes from the cell's size, the walls' potential or a missed form. The potential steps by 0.02 V at the wall, and the periodic cell distorts that, which can move this charged defect's energies by about 0.02 eV. At 2 of its places the flat wall was no minimum, and all or part of it moved with no barrier. At its lowest place the wall is partway through a step. Holding it there costs more for a larger area, so the binding depends on the defects' spacing.", "r²SCAN": 0.69, "PBEsol": 0.727, "LDA": 0.884, "HSE06": 0.716}, {"member": "−1%", "note": "At 2 of its places the flat wall was no minimum, and all or part of it moved with no barrier. At its lowest place the wall is partway through a step. Holding it there costs more for a larger area, so the binding depends on the defects' spacing.", "r²SCAN": 0.571, "PBEsol": 0.591, "LDA": 0.702, "HSE06": 0.578}, {"member": "0%", "note": "At 2 of its places the flat wall was no minimum, and all or part of it moved with no barrier. At its lowest place the wall is partway through a step. Holding it there costs more for a larger area, so the binding depends on the defects' spacing.", "r²SCAN": 0.522, "PBEsol": 0.526, "LDA": 0.596, "HSE06": 0.516}, {"member": "+1%", "note": "At 2 of its places the flat wall was no minimum, and all or part of it moved with no barrier. At its lowest place the wall is partway through a step. Holding it there costs more for a larger area, so the binding depends on the defects' spacing.", "r²SCAN": 0.512, "PBEsol": 0.516, "LDA": 0.569, "HSE06": 0.496}]}, {"quantity": "the highest climb to pass the defect, in the harder direction, less the clean wall's barrier, in eV", "methods_and_checks": ["Plane-wave PAW DFT at 0 K in the DFT code. The structures are r²SCAN+rVV10's, and the other methods are single points on those, scaled to their own lattices. These barriers are for a periodic cell, and none has been checked against a measurement. In AlN eight defects' effects on one changed by 100% of their mean size, on average, in a cell of twice the area."], "members": [{"member": "−2%", "note": "By symmetry the defect's site is alike in both domains, so the 0.04 eV between them comes from the cell's size, the walls' potential or a missed form. The potential steps by 0.02 V at the wall, and the periodic cell distorts that, which can move this charged defect's energies by about 0.02 eV. At 2 of its places the flat wall was no minimum, and all or part of it moved with no barrier. At its lowest place the wall is partway through a step. Holding it there costs more for a larger area, so the binding depends on the defects' spacing. Switching carries the defect along, and a wall that leaves it behind wasn't calculated. The LDA's value may leave out a well halfway through the step.", "r²SCAN+rVV10": 0.849, "r²SCAN": 0.713, "PBEsol": 0.78, "LDA": 0.974, "HSE06": 0.757}, {"member": "−1%", "note": "At 2 of its places the flat wall was no minimum, and all or part of it moved with no barrier. At its lowest place the wall is partway through a step. Holding it there costs more for a larger area, so the binding depends on the defects' spacing. Switching carries the defect along, and a wall that leaves it behind wasn't calculated. The LDA's value may leave out a well halfway through the step.", "r²SCAN+rVV10": 0.685, "PBEsol": 0.612, "LDA": 0.725, "HSE06": 0.599}, {"member": "0%", "note": "At 2 of its places the flat wall was no minimum, and all or part of it moved with no barrier. At its lowest place the wall is partway through a step. Holding it there costs more for a larger area, so the binding depends on the defects' spacing. Switching carries the defect along, and a wall that leaves it behind wasn't calculated. The LDA's value may leave out a well halfway through the step.", "r²SCAN+rVV10": 0.613, "r²SCAN": 0.543, "PBEsol": 0.546, "LDA": 0.617, "HSE06": 0.535}, {"member": "+1%", "note": "At 2 of its places the flat wall was no minimum, and all or part of it moved with no barrier. At its lowest place the wall is partway through a step. Holding it there costs more for a larger area, so the binding depends on the defects' spacing. Switching carries the defect along, and a wall that leaves it behind wasn't calculated. The LDA's value may leave out a well halfway through the step.", "r²SCAN+rVV10": 0.591, "r²SCAN": 0.533, "PBEsol": 0.535, "LDA": 0.585, "HSE06": 0.518}]}]}